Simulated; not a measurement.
{"formula": "MgCd3O4", "space_group": "Cmmm", "property": "elastic stiffness", "method": {"name": "r²SCAN, from the stresses under strains of about 1% with the atoms relaxed, at 0 K", "program": "dft", "known_error": "In our tests of r²SCAN on semiconductors and insulators without moments, the bulk modulus was typically 6% from the measured one (167 crystals), and the shear modulus 4%, mostly too high (57)."}, "notes": ["The constants are the independent ones, in Voigt's notation, with x along a and y in the plane of a and b.", "The first three moduli are a polycrystal's, as Hill's means of Reuss's and Voigt's bounds, and they give the sound speeds and the Debye temperature. The hydrostatic bulk modulus is a single crystal's, in the limit of zero pressure. The minimum conductivity is Cahill's estimate of what vibrations alone would carry in the same solid fully disordered, at high temperature, and isn't the crystal's.", "An elastically stable crystal can still have unstable vibrations.", "The remaining notes are on the crystal's structure and ground state.", "The gap of an oxide of Zn, Cd, In or tetravalent Sn in r²SCAN is often half the real one."], "caution": "The crystal's structure or ground state is in some doubt; see the notes after the results.", "structure": {"cell": {"a": 6.524, "b": 9.219, "c": 3.245}, "sites": [["Mg", "2a", 0, 0, 0], ["Cd", "2b", 0.5, 0, 0], ["Cd", "4f", 0.25, 0.25, 0.5], ["O", "4h", 0.2318, 0, 0.5], ["O", "4i", 0, 0.237, 0]], "relaxed_in": "r²SCAN", "starting_structure": "a guess, made by putting other elements into another crystal's structure, and relaxing or resizing it with learned potentials"}, "values": {"bulk_modulus_GPa": 151, "shear_modulus_GPa": 61.6, "young_modulus_GPa": 163, "poisson_ratio": 0.32, "elastically_stable": true, "elastic_constants_GPa": {"C11": 233, "C12": 120, "C13": 106, "C22": 225, "C23": 107, "C33": 235, "C44": 64.5, "C55": 57.5, "C66": 66.7}, "density_g_per_cm3": 7.24, "hydrostatic_bulk_modulus_GPa": 151, "bulk_modulus_bounds_GPa": [151, 151], "shear_modulus_bounds_GPa": [61.4, 61.8], "universal_anisotropy_index": 0.03, "bulk_over_shear_modulus": 2.45, "young_moduli_along_x_y_z_GPa": [157, 149, 170], "linear_compressibilities_along_x_y_z_per_TPa": [2.09, 2.25, 2.3], "longitudinal_sound_speed_km_per_s": 5.67, "transverse_sound_speed_km_per_s": 2.92, "mean_sound_speed_km_per_s": 3.27, "debye_temperature_K": 422, "minimum_lattice_thermal_conductivity_W_per_m_K": 1.2}, "ground_state": {"method": "r²SCAN", "program": "dft", "energy_above_hull_meV_per_atom": 61, "magnetic_order": "none"}, "notes_on_the_results": {"notes": ["The remaining notes are on the crystal's structure and ground state.", "Learned potentials relaxed some other structures of this formula and put them higher, and DFT didn't calculate them, so one may still be lower."]}, "run_times": {"this_property": ["r²SCAN relaxation in a fixed cell for the elastic constants, 6 runs (8 atoms, 540 k-points): from 10 s (3 steps) to 20 s (4 steps) on 16 vCPUs (AMD EPYC), summing to 82 s."]}}